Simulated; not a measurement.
{"material": "P-3m1 Co₂AlSi₂(11-20) on P4₂/mnm MgF₂(110)", "family": "metals on semiconductors and insulators", "design": {"substrate": "MgF2", "film": "Co2AlSi2", "fit": 1}, "method": "One abrupt interface between two stoichiometric slabs in vacuum, at 0 K, with the film strained to the substrate. Indices are on the axes of each space group's standard setting. Each crystal was relaxed beforehand in r²SCAN+rVV10 in VASP. The learned potential PET-MAD ranked its faces and endings, and with D3 chose the arrangement, and but for magnetic metals and some other magnets set the film's thinning and inner displacements and each slab's far face, which DFT holds as they are. r²SCAN+rVV10 in our DFT code (PAW, 480 eV, dipole correction) relaxed up to 6 Å on each side of the interface, and the same atoms of each slab alone, for up to three pairs of endings. The values are those of the pair with the highest work of separation less the cost of its two cuts, which is the potential's less what the bare slabs gain in DFT. Band edges are those of the unstrained bulk crystals in HSE06, plus any spin–orbit shift from r²SCAN in VASP, lined up by the atoms' potentials in each slab's middle, and followed to the interface along any field there.", "check_against_measurements": {"summary": "The barriers were compared with published measurements on 249 pairs, whatever face was measured and with a pair's two barriers related by its measured gap, and were 0.45 eV off for electrons and 0.53 for holes (root mean square), with the largest misses on wide gaps. Their differences between two substrates under one metal beat predicting none, though for electrons only narrowly without the gaps of over 5 eV, but those between two metals on one substrate didn't: they were 0.44 eV off against 0.38, though 70% of those measured at 0.2 eV or more had the right sign. The works were compared with those of 62 pairs, mostly from liquid drops on ceramics or glass and then raised by 28% (the median by which the solid metals' calculated surface energies exceed their liquids' measured surface tensions), and were 0.76 J/m² too high on average, most of all on nitrides, SiC and diamond, and their differences were worse than predicting none (1.04 against 0.54 J/m²). The dipole is unchecked. Where two metals' barriers were calculated to differ by 0.65 eV or more, the measured difference was typically a third of that, so a ranking of metals is the calculation's, and may not hold in real contacts. The 25 electron barriers that were calculated at 0.6 eV or less, with 1.5 eV or more for holes, were 0.5 eV too low on average. About a fifth of the library was added after this comparison: most of its magnets, ordered alloys and semimetals, every crystal of over 24 atoms, and those with Pr, Nd or a noble gas. Eleven electron barriers with those metals, seven of them Cr's, were then 0.77 eV off, or 0.43 without Cr on BN, which was 2.2 eV too low. Three more were stopped unfinished.", "properties": {"electron barrier": {"bar": "missed, with an error in a change of substrate of 0.63 eV, against a bar of 0.40 and 1.31 for predicting no change", "least_change_taken_as_resolved": "0.65 eV"}, "hole barrier": {"bar": "missed, with an error in a change of substrate of 0.80 eV, against a bar of 0.40 and 1.71 for predicting no change", "least_change_taken_as_resolved": "0.8 eV"}}, "failed": {"a barrier's change between two metals on one substrate": "an error of 0.44 eV, against a bar of 0.40 and 0.38 for predicting no change", "work of separation": "an error in a change of 1.04 J/m², against a bar of 0.45 and 0.54 for predicting no change"}}, "known_limit": "Against measurements of liquid metals on crystals with a gap, this method's works of separation did worse than predicting no change. They are those of ideal, clean faces, and can be many times the measured ones, above all on diamond, SiC and nitrides.", "warnings": ["Nothing tests how far the two crystals would react in time, or whether this interface could be grown. Other faces, endings or oxygen contents can give very different values."], "substrate": {"formula": "MgF2", "space_group": "P4_2/mnm", "lattice_lengths_A": [4.586, 4.586, 3.027], "face": "(110)", "cells_in_the_ending": 1, "outer_planes_before_relaxing": "F, Mg₂F₂ at 1.3 Å, F at 2.6 Å", "on_the_relaxed_bare_face": "each element's outermost atom lies at a depth of 0.0 Å for F and 1.1 Å for Mg", "hse06_gap_eV": 9.63, "r2scan_rvv10_gap_without_spin_orbit_coupling_eV": 8.14, "spin_orbit_coupling_included": false, "bare_ionisation_energy_eV": 11.38, "bare_electron_affinity_eV": 1.75}, "film": {"formula": "Co2AlSi2", "space_group": "P-3m1", "lattice_lengths_A": [3.884, 3.884, 4.58], "face": "(11-20)", "cells_in_the_ending": 1, "outer_planes_before_relaxing": "Co₂AlSi₂, Co₂AlSi₂ at 1.9 Å", "on_the_relaxed_bare_face": "each element's outermost atom lies at a depth of 0.0 Å for Al, 0.2 Å for Co and 0.2 Å for Si", "note": "The lattice lengths are the unstrained crystal's, and the bare levels the strained film's.", "bare_work_function_eV": 5.03}, "fit": "2 cells of Co₂AlSi₂(11-20) on 3 of MgF₂(110), with [1-100] along [1-10], in 58.9 Å² and 168 atoms; the film is strained by −0.9% and −3.6% in the plane and +1.4% along its normal", "values": {"electron_barrier_eV": 2.57, "hole_barrier_eV": 7.06, "work_of_separation_J_per_m2": 0.64, "shortest_distance_across_A": 1.86, "interface_dipole_eV": 0.71}, "standard_errors": {}, "definitions": {"electron_barrier_eV": "The substrate's conduction edge less the Fermi level.", "hole_barrier_eV": "The Fermi level less the substrate's valence edge.", "work_of_separation_J_per_m2": "The energy to part the interface into two relaxed slabs, with the film still strained.", "shortest_distance_across_A": "The shortest distance between an atom of the substrate and one of the film.", "interface_dipole_eV": "How far joining raises the film's levels against the substrate's, from where a common vacuum level puts them."}, "search": ["the learned potential PET-MAD, with D3's dispersion, relaxed 32 placings, and has a work of separation of 0.77 J/m² for this one", "MgF₂ ends, before relaxing and in one cell of its face, in F, Mg₂F₂ at 1.3 Å, F at 2.6 Å", "Co₂AlSi₂ ends, before relaxing and in one cell of its face, in Co₂AlSi₂, Co₂AlSi₂ at 1.9 Å"], "other_endings": [], "bonding": "shortest distance across 1.86 Å (Al–F, the film's atom first); contacts within 1.17 times their covalent radii and 0.7 Å of both atoms' shortest: Al–F 5.1 per nm² at 1.86–2.04 Å", "structure": {"cell_A": [[0.0, 6.486, 0.0], [-9.08, 0.0, 0.0], [0.0, 0.0, 44.8]], "symbols": "F Mg Mg F F F F Mg Mg F F F F Mg Mg F F F F Mg Mg F F F F Mg Mg F F F F Mg Mg F F F F Mg Mg F F F F Mg Mg F F F F Mg Mg F F F F Mg Mg F F F F Mg Mg F F F F Mg Mg F F F F Mg Mg F F F F Mg Mg F F F F Mg Mg F F F F Mg Mg F F F F Mg Mg F F F F Mg Mg F F F Co Co Al Si Si Co Co Al Si Si Co Co Al Si Si Co Co Al Si Si Co Co Al Si Si Co Co Al Si Si Co Co Al Si Si Co Co Al Si Si Co Co Al Si Si Co Co Al Si Si Co Co Al Si Si Co Co Al Si Si", "substrate_atoms": 108, "positions_from_the_learned_potential_A": [[-6.06, 0.01, 7.01], [-6.05, 3.24, 8.42], [-4.54, 0.0, 8.16], [-4.54, 2.02, 8.21], [-4.54, 4.47, 8.2], [-6.06, 6.48, 9.57], [-6.05, 3.25, 10.32], [-6.05, 0.0, 11.54], [-4.54, 3.24, 11.62], [-4.54, 5.2, 11.58], [-4.54, 1.29, 11.57], [-6.05, 3.24, 12.87], [-6.05, 0.0, 13.56], [-6.05, 3.24, 14.84], [-4.54, 0.0, 14.84], [-4.54, 1.96, 14.84], [-4.54, 4.52, 14.84], [-6.05, 0.0, 16.11], [-6.05, 3.24, 16.8], [-6.05, 0.0, 18.08], [-4.54, 3.24, 18.08], [-4.54, 5.21, 18.08], [-4.54, 1.28, 18.08], [-6.05, 3.24, 19.36], [-6.05, 0.0, 20.04], [-6.04, 3.24, 21.27], [-4.53, 0.0, 21.32], [-4.53, 1.96, 21.35], [-4.53, 4.53, 21.35], [-6.04, 0.01, 22.63], [-5.99, 3.24, 23.25], [-6.06, 0.01, 24.59], [-4.57, 3.25, 24.57], [-4.56, 5.22, 24.67], [-4.56, 1.29, 24.67], [-6.28, 3.26, 25.81], [-3.03, 0.01, 7.01], [-3.02, 3.24, 8.42], [-1.52, 0.0, 8.16], [-1.51, 2.02, 8.21], [-1.51, 4.47, 8.2], [-3.03, 6.48, 9.57], [-3.03, 3.25, 10.32], [-3.03, 0.0, 11.54], [-1.51, 3.24, 11.62], [-1.51, 5.2, 11.58], [-1.51, 1.29, 11.57], [-3.03, 3.24, 12.87], [-3.03, 0.0, 13.56], [-3.03, 3.24, 14.84], [-1.51, 0.0, 14.84], [-1.51, 1.96, 14.84], [-1.51, 4.52, 14.84], [-3.03, 0.0, 16.11], [-3.03, 3.24, 16.8], [-3.03, 0.0, 18.08], [-1.51, 3.24, 18.08], [-1.51, 5.21, 18.08], [-1.51, 1.28, 18.08], [-3.03, 3.24, 19.36], [-3.03, 0.0, 20.04], [-3.03, 3.24, 21.32], [-1.52, 0.0, 21.33], [-1.52, 1.96, 21.35], [-1.52, 4.53, 21.34], [-3.03, 0.0, 22.68], [-3.02, 3.24, 23.32], [-3.02, 0.0, 24.69], [-1.47, 3.24, 24.57], [-1.49, 5.2, 24.68], [-1.49, 1.27, 24.67], [-3.02, 3.24, 25.81], [-0.0, 0.01, 7.01], [-9.08, 3.24, 8.42], [-7.57, 0.0, 8.16], [-7.56, 2.02, 8.21], [-7.56, 4.47, 8.2], [-0.0, 6.48, 9.57], [-0.0, 3.25, 10.32], [-9.08, 0.0, 11.54], [-7.57, 3.24, 11.62], [-7.57, 5.2, 11.58], [-7.57, 1.29, 11.57], [0.0, 3.24, 12.87], [0.0, 0.0, 13.56], [0.0, 3.24, 14.84], [-7.57, 0.0, 14.84], [-7.57, 1.96, 14.84], [-7.57, 4.52, 14.84], [0.0, 0.0, 16.11], [0.0, 3.24, 16.8], [0.0, 0.0, 18.08], [-7.57, 3.24, 18.08], [-7.57, 5.21, 18.08], [-7.57, 1.28, 18.08], [0.0, 3.24, 19.36], [0.0, 0.0, 20.04], [-0.01, 3.24, 21.27], [-7.57, 0.0, 21.32], [-7.57, 1.97, 21.38], [-7.56, 4.52, 21.37], [-0.01, 6.48, 22.63], [-0.06, 3.24, 23.24], [-9.07, 6.48, 24.6], [-7.56, 3.25, 24.32], [-7.56, 5.21, 24.54], [-7.57, 1.28, 24.54], [-8.84, 3.23, 25.81], [-6.85, 4.31, 37.56], [-3.7, 2.19, 37.56], [-3.0, 0.01, 37.79], [-4.61, 4.32, 37.56], [-5.94, 2.19, 37.56], [-6.8, 1.07, 35.63], [-3.74, 5.44, 35.63], [-3.0, 3.25, 35.62], [-4.58, 1.11, 35.69], [-5.97, 5.4, 35.69], [-6.81, 4.33, 33.67], [-3.74, 2.18, 33.67], [-3.0, 0.01, 33.68], [-4.59, 4.37, 33.7], [-5.96, 2.14, 33.7], [-6.8, 1.08, 31.72], [-3.75, 5.42, 31.73], [-3.0, 3.25, 31.72], [-4.59, 1.13, 31.72], [-5.97, 5.38, 31.7], [-6.81, 4.29, 29.7], [-3.74, 2.21, 29.76], [-3.0, 0.01, 29.81], [-4.58, 4.36, 29.73], [-5.97, 2.15, 29.74], [-6.85, 1.07, 27.88], [-3.7, 5.46, 27.89], [-3.01, 3.25, 27.65], [-4.61, 1.08, 27.88], [-5.94, 5.46, 27.88], [-2.31, 4.31, 37.56], [-8.24, 2.19, 37.56], [-7.54, 0.01, 37.79], [-0.07, 4.32, 37.56], [-1.4, 2.19, 37.56], [-2.26, 1.07, 35.63], [-8.28, 5.44, 35.63], [-7.54, 3.25, 35.62], [-0.04, 1.11, 35.69], [-1.43, 5.4, 35.69], [-2.27, 4.33, 33.67], [-8.28, 2.18, 33.67], [-7.54, 0.01, 33.68], [-0.05, 4.37, 33.7], [-1.42, 2.14, 33.7], [-2.26, 1.08, 31.73], [-8.28, 5.42, 31.72], [-7.54, 3.25, 31.7], [-0.04, 1.13, 31.7], [-1.42, 5.38, 31.72], [-2.27, 4.3, 29.76], [-8.28, 2.22, 29.7], [-7.54, 0.01, 29.8], [-0.04, 4.36, 29.73], [-1.43, 2.15, 29.73], [-2.31, 1.05, 27.89], [-8.24, 5.44, 27.88], [-7.55, 3.26, 27.29], [-0.07, 1.05, 27.88], [-1.4, 5.43, 27.88]], "relaxed_positions_A": [[-6.06, 0.01, 7.01], [-6.05, 3.24, 8.42], [-4.54, 0.0, 8.16], [-4.54, 2.02, 8.21], [-4.54, 4.47, 8.2], [-6.06, 6.48, 9.57], [-6.05, 3.25, 10.32], [-6.05, 0.0, 11.54], [-4.54, 3.24, 11.62], [-4.54, 5.2, 11.58], [-4.54, 1.29, 11.57], [-6.05, 3.24, 12.87], [-6.05, 0.0, 13.56], [-6.05, 3.24, 14.84], [-4.54, 0.0, 14.84], [-4.54, 1.96, 14.84], [-4.54, 4.52, 14.84], [-6.05, 0.0, 16.11], [-6.05, 3.24, 16.8], [-6.05, 0.0, 18.08], [-4.54, 3.24, 18.08], [-4.54, 5.21, 18.08], [-4.54, 1.28, 18.08], [-6.05, 3.24, 19.36], [-6.05, 0.0, 20.04], [-6.04, 3.24, 21.29], [-4.53, 0.0, 21.36], [-4.53, 1.96, 21.32], [-4.53, 4.53, 21.32], [-6.04, 0.01, 22.63], [-5.99, 3.24, 23.24], [-6.07, 0.01, 24.63], [-4.58, 3.26, 24.61], [-4.56, 5.22, 24.63], [-4.56, 1.29, 24.65], [-6.27, 3.28, 25.8], [-3.03, 0.01, 7.01], [-3.02, 3.24, 8.42], [-1.52, 0.0, 8.16], [-1.51, 2.02, 8.21], [-1.51, 4.47, 8.2], [-3.03, 6.48, 9.57], [-3.03, 3.25, 10.32], [-3.03, 0.0, 11.54], [-1.51, 3.24, 11.62], [-1.51, 5.2, 11.58], [-1.51, 1.29, 11.57], [-3.03, 3.24, 12.87], [-3.03, 0.0, 13.56], [-3.03, 3.24, 14.84], [-1.51, 0.0, 14.84], [-1.51, 1.96, 14.84], [-1.51, 4.52, 14.84], [-3.03, 0.0, 16.11], [-3.03, 3.24, 16.8], [-3.03, 0.0, 18.08], [-1.51, 3.24, 18.08], [-1.51, 5.21, 18.08], [-1.51, 1.28, 18.08], [-3.03, 3.24, 19.36], [-3.03, 0.0, 20.04], [-3.03, 3.24, 21.34], [-1.53, 0.0, 21.36], [-1.52, 1.96, 21.32], [-1.52, 4.53, 21.32], [-3.03, -0.0, 22.69], [-3.02, 3.24, 23.33], [-3.03, 0.0, 24.76], [-1.46, 3.23, 24.61], [-1.49, 5.2, 24.64], [-1.49, 1.27, 24.63], [-3.02, 3.25, 25.82], [-0.0, 0.01, 7.01], [-9.08, 3.24, 8.42], [-7.57, 0.0, 8.16], [-7.56, 2.02, 8.21], [-7.56, 4.47, 8.2], [-0.0, 6.48, 9.57], [-0.0, 3.25, 10.32], [-9.08, 0.0, 11.54], [-7.57, 3.24, 11.62], [-7.57, 5.2, 11.58], [-7.57, 1.29, 11.57], [0.0, 3.24, 12.87], [0.0, 0.0, 13.56], [0.0, 3.24, 14.84], [-7.57, 0.0, 14.84], [-7.57, 1.96, 14.84], [-7.57, 4.52, 14.84], [0.0, 0.0, 16.11], [0.0, 3.24, 16.8], [0.0, 0.0, 18.08], [-7.57, 3.24, 18.08], [-7.57, 5.21, 18.08], [-7.57, 1.28, 18.08], [0.0, 3.24, 19.36], [0.0, 0.0, 20.04], [-0.02, 3.24, 21.29], [-7.57, 0.0, 21.35], [-7.57, 1.97, 21.35], [-7.56, 4.52, 21.35], [-0.02, 6.48, 22.63], [-0.06, 3.25, 23.24], [-9.06, 6.48, 24.63], [-7.57, 3.24, 24.34], [-7.56, 5.21, 24.48], [-7.57, 1.27, 24.48], [-8.86, 3.21, 25.8], [-6.86, 4.31, 37.62], [-3.7, 2.19, 37.62], [-3.0, 0.01, 37.84], [-4.62, 4.32, 37.62], [-5.94, 2.19, 37.62], [-6.81, 1.07, 35.68], [-3.75, 5.44, 35.68], [-3.01, 3.25, 35.68], [-4.58, 1.11, 35.75], [-5.98, 5.4, 35.75], [-6.81, 4.32, 33.73], [-3.75, 2.18, 33.73], [-3.01, 0.01, 33.73], [-4.59, 4.36, 33.75], [-5.96, 2.14, 33.75], [-6.81, 1.08, 31.77], [-3.75, 5.42, 31.78], [-3.01, 3.25, 31.77], [-4.6, 1.13, 31.78], [-5.97, 5.38, 31.76], [-6.82, 4.29, 29.74], [-3.74, 2.2, 29.8], [-3.01, 0.01, 29.86], [-4.59, 4.35, 29.78], [-5.97, 2.15, 29.78], [-6.87, 1.06, 27.92], [-3.69, 5.47, 27.93], [-3.01, 3.25, 27.68], [-4.63, 1.07, 27.93], [-5.93, 5.45, 27.91], [-2.32, 4.31, 37.62], [-8.24, 2.19, 37.62], [-7.54, 0.01, 37.84], [-0.08, 4.32, 37.62], [-1.4, 2.19, 37.62], [-2.27, 1.07, 35.68], [-8.29, 5.44, 35.68], [-7.55, 3.25, 35.68], [-0.04, 1.11, 35.75], [-1.44, 5.4, 35.75], [-2.27, 4.32, 33.73], [-8.29, 2.18, 33.73], [-7.55, 0.01, 33.73], [-0.05, 4.36, 33.75], [-1.42, 2.14, 33.75], [-2.27, 1.08, 31.78], [-8.28, 5.42, 31.77], [-7.55, 3.25, 31.75], [-0.05, 1.13, 31.76], [-1.42, 5.38, 31.77], [-2.28, 4.3, 29.8], [-8.28, 2.22, 29.74], [-7.55, 0.01, 29.85], [-0.05, 4.35, 29.78], [-1.43, 2.15, 29.78], [-2.33, 1.04, 27.93], [-8.23, 5.45, 27.91], [-7.56, 3.25, 27.36], [-0.09, 1.05, 27.91], [-1.39, 5.43, 27.92]], "largest_force_eV_per_A": 0.029}, "run_times": ["structure search with the learned potential PET-MAD and D3 (168 atoms): 369 s on 16 vCPUs (AMD EPYC).", "r²SCAN+rVV10 potentials and edges of a bulk crystal in our DFT code (6 atoms): 3 s on 16 vCPUs (AMD EPYC).", "HSE06 band edges of a bulk crystal in our DFT code (6 atoms): 5 s on 16 vCPUs (Intel Xeon).", "r²SCAN+rVV10 relaxation of a slab in our DFT code, 3 runs (60 to 168 atoms): 46 to 680 s each on 16 vCPUs (AMD EPYC).", "r²SCAN+rVV10 single point of a slab in our DFT code, 3 runs (60 to 168 atoms): 49 to 288 s each on 16 vCPUs (AMD EPYC, Intel Xeon)."]}